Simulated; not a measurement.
{"material": "amorphous Si₆₅Al₂₇Ti₈ oxide", "family": "silicate, aluminate and oxynitride glasses", "design": {"Al": 27, "Mg": 0, "Sr": 0, "La": 0, "Y": 0, "Sc": 0, "Ta": 0, "Ti": 8, "nitrogen": 0}, "nominal_atomic_percent": {"Si": 22.69, "Al": 9.42, "Ti": 2.79, "O": 65.1}, "method": "One small cell of this glass, which a learned potential quenched from the melt. r²SCAN in the DFT code relaxed the atoms without spin, in a cell whose volume the potential had set, and HSE06 was run on the result. A gap lies between a cell's highest filled and lowest empty levels at Γ, so tail and defect states count. The formation energy is from the elements' crystals and O₂ and N₂ molecules, with no correction. The quench is many orders of magnitude faster than any real melt's, and the glass has no hydrogen or pores, so a deposited film may be denser or lighter. This composition may crystallise or unmix when it is really melted.", "check_against_measurements": "None of these values has been checked against measurements.", "atoms_in_the_cell": {"Al": 8, "O": 54, "Si": 19, "Ti": 2}, "shows_crystalline_order": false, "formation_energy_ev_per_atom": -2.956, "r2scan_gap_ev": 2.99, "hse06_gap_ev": 4.359, "relaxation": {"converged": true, "steps": 6, "energy_change_ev": -0.1, "largest_force_left_ev_per_angstrom": 0.041}, "structure_from_the_learned_potential": {"cubic_cell_side_angstrom": 10.665, "positions_angstrom": {"Al": [[0.924, 7.298, 0.079], [5.459, 1.058, 3.197], [7.646, 2.427, 7.47], [2.144, 2.092, 2.61], [3.217, 6.82, 5.75], [1.765, 0.095, 7.886], [7.952, 9.53, 3.242], [2.005, 5.158, 1.398]], "O": [[7.145, 7.506, 8.463], [3.738, 5.034, 6.349], [8.471, 3.864, 4.052], [6.576, 9.803, 7.328], [5.039, 6.432, 9.703], [6.116, 5.827, 1.328], [8.835, 1.544, 8.344], [7.991, 4.018, 1.437], [0.955, 0.714, 1.96], [1.716, 9.0, 2.928], [6.014, 5.421, 7.534], [5.497, 10.645, 1.403], [8.439, 6.132, 5.292], [6.521, 10.426, 3.926], [7.193, 1.491, 6.028], [9.927, 7.714, 6.645], [2.394, 7.59, 9.84], [6.684, 2.246, 2.882], [1.124, 5.409, 10.523], [8.334, 8.739, 4.74], [4.278, 1.498, 10.155], [8.942, 9.253, 8.587], [8.279, 3.899, 6.741], [9.8, 1.107, 0.108], [10.226, 3.437, 9.456], [3.243, 2.54, 6.657], [6.155, 2.402, 8.386], [2.904, 10.247, 0.796], [1.096, 6.657, 1.915], [9.448, 2.226, 2.468], [6.671, 9.553, 10.028], [6.26, 4.621, 5.141], [3.541, 5.863, 1.235], [10.406, 6.984, 9.171], [10.433, 7.419, 4.051], [3.86, 1.516, 2.227], [3.915, 3.748, 8.813], [2.188, 0.256, 6.221], [7.288, 8.706, 1.877], [3.146, 9.884, 8.56], [4.922, 8.175, 0.932], [1.612, 4.503, 7.77], [2.708, 7.525, 7.2], [4.561, 0.941, 4.933], [1.813, 3.574, 1.911], [4.946, 6.97, 5.51], [7.425, 5.256, 9.79], [0.557, 8.97, 0.585], [2.268, 6.824, 4.343], [5.724, 3.513, 0.099], [2.2, 2.023, 4.296], [0.874, 9.113, 8.158], [0.823, 1.25, 8.721], [9.249, 10.359, 2.446]], "Si": [[6.832, 4.617, 0.523], [4.089, 0.651, 0.824], [7.911, 4.599, 5.355], [1.212, 7.483, 3.343], [7.31, 9.103, 8.603], [6.407, 6.163, 8.888], [6.173, 9.19, 0.871], [1.524, 9.812, 1.53], [10.123, 8.258, 8.133], [4.818, 6.577, 0.662], [8.068, 3.04, 2.742], [5.358, 5.541, 6.085], [10.081, 1.784, 9.297], [9.922, 0.915, 1.697], [5.065, 2.778, 9.473], [2.483, 8.424, 8.494], [3.098, 3.924, 7.44], [3.022, 1.407, 5.501], [9.256, 7.509, 5.167]], "Ti": [[0.322, 4.973, 8.994], [6.242, 0.104, 5.779]]}}, "structure_relaxed_by_dft": {"cubic_cell_side_angstrom": 10.665, "positions_angstrom": {"Al": [[0.911, 7.324, 0.065], [5.471, 1.063, 3.208], [7.636, 2.432, 7.48], [2.157, 2.102, 2.624], [3.21, 6.837, 5.762], [1.764, 0.103, 7.887], [7.953, 9.527, 3.246], [2.005, 5.132, 1.371]], "O": [[7.182, 7.471, 8.377], [3.729, 5.043, 6.369], [8.447, 3.904, 4.031], [6.547, 9.797, 7.34], [5.081, 6.444, 9.694], [6.141, 5.831, 1.309], [8.83, 1.583, 8.381], [8.008, 3.994, 1.398], [0.957, 0.718, 1.988], [1.711, 8.994, 2.933], [6.012, 5.369, 7.541], [5.494, 10.622, 1.385], [8.433, 6.14, 5.311], [6.527, 10.432, 3.943], [7.198, 1.445, 6.036], [9.951, 7.699, 6.643], [2.386, 7.622, 9.85], [6.696, 2.236, 2.866], [1.118, 5.413, 10.499], [8.356, 8.743, 4.746], [4.278, 1.492, 10.156], [8.926, 9.266, 8.563], [8.261, 3.881, 6.718], [9.816, 1.161, 0.131], [10.232, 3.471, 9.439], [3.231, 2.536, 6.69], [6.126, 2.406, 8.367], [2.891, 10.258, 0.805], [1.116, 6.652, 1.899], [9.464, 2.239, 2.507], [6.66, 9.451, 10.022], [6.241, 4.65, 5.131], [3.56, 5.795, 1.187], [10.405, 7.019, 9.185], [10.444, 7.404, 4.045], [3.875, 1.516, 2.231], [3.897, 3.754, 8.846], [2.2, 0.25, 6.218], [7.263, 8.701, 1.897], [3.146, 9.883, 8.542], [4.895, 8.144, 0.948], [1.604, 4.514, 7.785], [2.68, 7.528, 7.21], [4.568, 0.957, 4.953], [1.784, 3.547, 1.872], [4.942, 6.993, 5.556], [7.439, 5.237, 9.768], [0.542, 8.988, 0.593], [2.299, 6.814, 4.323], [5.728, 3.518, 0.093], [2.223, 2.055, 4.307], [0.864, 9.132, 8.163], [0.828, 1.268, 8.723], [9.244, 10.36, 2.433]], "Si": [[6.846, 4.618, 0.508], [4.097, 0.647, 0.831], [7.885, 4.618, 5.344], [1.226, 7.473, 3.34], [7.302, 9.068, 8.581], [6.432, 6.15, 8.866], [6.156, 9.151, 0.878], [1.512, 9.815, 1.545], [10.123, 8.273, 8.128], [4.826, 6.551, 0.648], [8.076, 3.052, 2.727], [5.346, 5.55, 6.101], [10.095, 1.801, 9.313], [9.925, 0.932, 1.722], [5.06, 2.781, 9.48], [2.467, 8.435, 8.498], [3.093, 3.93, 7.461], [3.023, 1.419, 5.516], [9.275, 7.504, 5.169]], "Ti": [[0.319, 4.988, 8.984], [6.235, 0.084, 5.795]]}}, "run_times": ["a learned potential's quench at 7 K/ps in LAMMPS, 4 melts to a run, 4 runs (401 atoms): 3,421 to 4,680 s each on 4 vCPUs (AMD EPYC).", "a learned potential's quench of 6 small cells in LAMMPS (80 atoms): 239 s on 4 vCPUs (AMD EPYC).", "r²SCAN relaxation, 6 runs (78 to 83 atoms): 37 to 66 s each on 16 vCPUs (AMD EPYC).", "r²SCAN single point, 6 runs (78 to 83 atoms): 8 to 14 s each on 16 vCPUs (AMD EPYC).", "HSE06 single point, 6 runs (78 to 83 atoms): 11 to 53 s each on 16 vCPUs (AMD EPYC, Intel Xeon)."]}